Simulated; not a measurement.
{"formula": "La4Zr3O12", "space_group": "P-1", "property": "Bader charges", "method": {"name": "r²SCAN, with Bader's analysis of the density", "program": "our DFT code", "known_error": "In our tests on over 100 crystals, our DFT code's and VASP's mean charges of an element differed by 0.01 e in the median, and by about 0.3 e at most, in perchlorates, where our DFT code's match a calculation with all the electrons."}, "notes": ["A Bader charge is not an oxidation state: in a salt it's usually smaller, and in an alloy it also counts how the atoms share the space.", "Our own script averages the atoms' charges, and gives any maximum of the density on a bond between two like atoms of a non-metal or metalloid to those atoms.", "The remaining notes are on the crystal's structure and ground state.", "The gap in r²SCAN is typically 20 to 30% too narrow, by our tests."], "caution": "The crystal's structure or ground state is in some doubt; see the notes after the results.", "values": {"mean_charges_e": {"La": 2.14, "Zr": 2.65, "O": -1.37}, "mean_basin_volumes_Å3": {"La": 18.4, "Zr": 10.7, "O": 14.6}}, "structure": {"cell": {"a": 6.603, "b": 6.745, "c": 13.155, "alpha": 98.85, "beta": 98.51, "gamma": 99.38}, "sites": [["La", "2i", 0.1216, 0.1281, 0.3976], ["La", "2i", 0.1912, 0.3899, 0.682], ["La", "2i", 0.2148, 0.3927, 0.18], ["La", "2i", 0.3505, 0.7056, 0.9554], ["Zr", "2i", 0.1066, 0.1391, 0.9028], ["Zr", "2i", 0.3526, 0.6655, 0.4505], ["Zr", "2i", 0.4836, 0.9893, 0.7456], ["O", "2i", 0.0504, 0.841, 0.9585], ["O", "2i", 0.0573, 0.401, 0.846], ["O", "2i", 0.101, 0.8139, 0.4624], ["O", "2i", 0.1112, 0.4448, 0.3463], ["O", "2i", 0.1774, 0.0545, 0.7268], ["O", "2i", 0.202, 0.0204, 0.2027], ["O", "2i", 0.3104, 0.3812, 0.0177], ["O", "2i", 0.3351, 0.4184, 0.5297], ["O", "2i", 0.4103, 0.0664, 0.9011], ["O", "2i", 0.4247, 0.6902, 0.7808], ["O", "2i", 0.4393, 0.7185, 0.3053], ["O", "2i", 0.5003, 0.1353, 0.4067]], "relaxed_in": "r²SCAN", "starting_structure": "a guess, made by putting other elements into another crystal's structure, and relaxing or resizing it with learned potentials"}, "ground_state": {"method": "r²SCAN", "program": "our DFT code", "energy_above_hull_meV_per_atom": 67, "magnetic_order": "none"}, "notes_on_the_results": {"notes": ["The remaining notes are on the crystal's structure and ground state.", "Another structure of this formula, one built by analogy with a form of Y₄Zr₃O₁₂, in space group P-1 too but with its atoms arranged differently, lies 26 meV per atom below the crystal."]}, "run_times": {"this_property": ["Our DFT code, r²SCAN single point with Bader charges (38 atoms, 84 k-points): 40 s on 16 vCPUs (AMD EPYC)."]}}